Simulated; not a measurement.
{"formula": "KRa2ReO6", "space_group": "P2_1/c", "property": "orbital make-up of the electronic states", "method": {"name": "r²SCAN, with Löwdin's projections of the states", "program": "our DFT code", "known_error": "In our tests on 61 crystals, our DFT code and VASP agreed within 0.05 eV on a centre and 1 point on a share nine times in ten, but another choice of orbitals often changes a share by 10 to 60% of itself, and typically moves a centre by 0.1 eV, or by 0.3 for an early metal's d and 0.7 for a metal's p."}, "notes": ["Our DFT code projects the states on free atoms' orbitals, made orthogonal by Löwdin's method, and our own script averages over energy, so counts and shares are approximate.", "A shell's centre is the mean energy of the middle 80% of its filled states, over all its element's atoms, and its marks are the means around their 10% and 90% points. Its count includes its share of the bonds, so a formally empty shell has one too.", "What a shell has below the lowest energy that is counted, as in the 2s bands of N, O and F, is left out, so its count can be short.", "Energies are from the valence-band top, and states are counted down to −12 eV, or −17 for K 3p. A shell may have gaps between its marks, so its centre is a mean and needn't be a level. Weight in a distant band can pull a mark far out, and the centre too.", "The shares of the highest filled and the lowest empty state are means over any states that are degenerate with them. Those within 0.3 eV can differ, since a flatter band nearby can outweigh that state.", "The rest of the states lies in shells that aren't named, such as most elements' outer s, or in no orbital, as between the atoms. Most metals' empty p shells aren't projected on, so their neighbours' counts and shares take in part of that weight.", "The empty d shell of Ra is projected on for the shares, and not for the counts.", "The d shell of Ra is wide enough to take in part of the neighbours' states, so its weight in the filled states can be too high.", "These states are calculated without spin–orbit coupling, which would split Re 5d.", "The remaining notes are on the crystal's structure and ground state.", "Nearly all the compounds of Ra from which the hull is built are copies of like elements' compounds, so a missing competing phase is likelier than usual.", "The gap in r²SCAN is typically 20 to 30% too narrow, by our tests."], "structure": {"cell": {"a": 6.25, "b": 6.146, "c": 10.816, "beta": 126.23}, "sites": [["K", "2a", 0, 0, 0], ["Ra", "4e", 0.2462, 0.0199, 0.7508], ["Re", "2d", 0.5, 0, 0.5], ["O", "4e", 0.2367, 0.1941, 0.4648], ["O", "4e", 0.2751, 0.7358, 0.9606], ["O", "4e", 0.3584, 0.0128, 0.2911]], "relaxed_in": "r²SCAN", "starting_structure": "a guess, made by putting other elements into another crystal's structure, with its cell estimated from like compounds, by learned potentials and a fit to DFT's volumes"}, "values": {"filled_shells": {"K 3p": {"electrons_per_atom": 5.9, "centre_eV": -11.31, "lower_mark_eV": -11.4, "upper_mark_eV": -11.0}, "Re 5d": {"electrons_per_atom": 3.8, "centre_eV": -4.45, "lower_mark_eV": -4.9, "upper_mark_eV": -4.1}, "O 2p": {"electrons_per_atom": 5.1, "centre_eV": -1.79, "lower_mark_eV": -4.5, "upper_mark_eV": -0.3}}, "shares_within_0.3_eV_of_the_valence_band_top_percent": {"O 2p": 95, "Ra 6d": 2, "the rest": 2}, "shares_within_0.3_eV_of_the_conduction_band_bottom_percent": {"Re 5d": 54, "O 2p": 27, "Ra 6d": 13, "the rest": 7}, "shares_of_the_highest_filled_state_percent": {"O 2p": 95, "Ra 6d": 2, "the rest": 3}, "shares_of_the_lowest_empty_state_percent": {"Re 5d": 55, "O 2p": 22, "Ra 6d": 16, "the rest": 7}}, "ground_state": {"method": "r²SCAN", "program": "our DFT code", "energy_above_hull_meV_per_atom": 0, "magnetic_order": "none"}, "notes_on_the_results": {"notes": ["The highest energy at which K 3p holds most of the states is −11.22 eV, and the next band begins 1.40 eV above that."]}, "run_times": {"this_property": ["Our DFT code, r²SCAN single point with density of states, 2 runs (20 atoms, 48 k-points, 567-point k-mesh for the density of states): 41 s to 2.5 min each on 16 vCPUs.", "Of these, the runs added for the analysis of the shells (methods run: r²SCAN) used 11 vCPU-minutes.", "Of these, the runs added for the analysis of the band edges (methods run: r²SCAN) used 40 vCPU-minutes.", "A calculation may also rest on runs that weren't added for it."]}}